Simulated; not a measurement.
{"formula": "Ti4BBi2", "space_group": "I4/m", "property": "orbital make-up of the electronic states", "method": {"name": "r²SCAN, with Löwdin's projections of the states", "program": "our DFT code", "known_error": "In our tests on 61 crystals, our DFT code and VASP agreed within 0.05 eV on a centre and 1 point on a share nine times in ten, but another choice of orbitals often changes a share by 10 to 60% of itself, and typically moves a centre by 0.1 eV, or by 0.3 for an early metal's d and 0.7 for a metal's p."}, "notes": ["Our DFT code projects the states on free atoms' orbitals, made orthogonal by Löwdin's method, and our own script averages over energy, so counts and shares are approximate.", "A shell's centre is the mean energy of the middle 80% of its filled states, over all its element's atoms, and its marks are the means around their 10% and 90% points. Its count includes its share of the bonds, so a formally empty shell has one too.", "Energies are from the Fermi level, and states are counted down to −17 eV. A shell may have gaps between its marks, so its centre is a mean and needn't be a level. Weight in a distant band can pull a mark far out, and the centre too.", "Densities of states are of both spins, and are converged to about 5%, except beside narrow peaks and in dips. Those at the Fermi level are averaged over about 0.1 eV, so beside a steep edge they take in its tail.", "The rest of the states lies in shells that aren't named, such as most elements' outer s, or in no orbital, as between the atoms. Most metals' empty p shells aren't projected on, so their neighbours' counts and shares take in part of that weight.", "These states are calculated without spin–orbit coupling, which would split Bi 6p.", "The remaining notes are on the crystal's structure and ground state.", "r²SCAN can give a metal moments that are too large, or that the real one lacks, and can choose the wrong order."], "caution": "The crystal's structure or ground state is in some doubt; see the notes after the results.", "values": {"filled_shells": {"Ti 3d": {"electrons_per_atom": 2.9, "centre_eV": -1.54, "lower_mark_eV": -4.4, "upper_mark_eV": -0.3}, "B 2p": {"electrons_per_atom": 2.7, "centre_eV": -3.2, "lower_mark_eV": -6.3, "upper_mark_eV": -1.7}, "Bi 6s": {"electrons_per_atom": 1.7, "centre_eV": -11.35, "lower_mark_eV": -12.1, "upper_mark_eV": -8.2}, "Bi 6p": {"electrons_per_atom": 3.7, "centre_eV": -3.03, "lower_mark_eV": -4.9, "upper_mark_eV": -1.0}}, "states_at_the_fermi_level_per_eV_per_atom": 0.54, "mean_states_per_eV_per_atom_in_ranges_from_the_fermi_level": {"−1.5 to 0 eV": 0.78, "−0.3 to 0 eV": 0.66, "0 to 0.3 eV": 0.68, "0 to 1.5 eV": 0.76}, "shares_at_the_fermi_level_percent": {"Ti 3d": 84, "Bi 6p": 10, "B 2p": 1, "the rest": 4}, "states_at_the_fermi_level_per_eV_per_atom_of_its_element": {"Ti 3d": 0.79, "B 2p": 0.029, "Bi 6s": 0.009, "Bi 6p": 0.19}}, "structure": {"cell": {"a": 10.328, "c": 4.862}, "sites": [["Ti", "8h", 0.0691, 0.1753, 0], ["Ti", "8h", 0.3095, 0.4237, 0], ["B", "4e", 0, 0, 0.3128], ["Bi", "8h", 0.1427, 0.6427, 0]], "relaxed_in": "r²SCAN", "starting_structure": "a guess, made by putting other elements into another crystal's structure, and relaxing or resizing it with learned potentials"}, "ground_state": {"method": "r²SCAN", "program": "our DFT code", "energy_above_hull_meV_per_atom": 0, "magnetic_order": "antiferromagnetic"}, "notes_on_the_results": {"notes": ["Within 1.5 eV of the Fermi level the density of states, per eV and atom and averaged over about 0.1 eV, is highest (1.29) at −0.45 eV. It stays above half of that from −1.13 to −0.12 eV. Within 1.5 eV of the Fermi level it is lowest (0.41) at the lower end of that range.", "The remaining notes are on the crystal's structure and ground state.", "Learned potentials relaxed some other structures of this formula and put them higher, and DFT didn't calculate them, so one may still be lower."]}, "run_times": {"this_property": ["Our DFT code, r²SCAN single point with density of states (14 atoms, 8×8×8 k-mesh, 15×15×15 k-mesh for the density of states, spin-polarised): 16 min on 16 vCPUs (AMD EPYC)."]}}